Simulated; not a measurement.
{"material": "Pnma GeS(100) on P6₃mc CdS(11-20)", "family": "junctions of semiconductors and insulators", "design": {"substrate": "CdS", "film": "GeS", "fit": 1}, "method": "One abrupt interface between two stoichiometric slabs in vacuum, at 0 K, with the film strained to the substrate. Indices are on the axes of each space group's standard setting. Each crystal was relaxed beforehand in r²SCAN+rVV10 in VASP. The learned potential PET-MAD ranked its faces and endings, and with D3 chose the arrangement, and but for magnetic metals and some other magnets set the film's thinning and inner displacements and each slab's far face, which DFT holds as they are. r²SCAN+rVV10 in our DFT code (PAW, 480 eV, dipole correction) relaxed up to 6 Å on each side of the interface, and the same atoms of each slab alone, for up to three pairs of endings. The values are those of the pair with the highest work of separation less the cost of its two cuts, which is the potential's less what the bare slabs gain in DFT. Band edges are those of the unstrained bulk crystals in HSE06, plus any spin–orbit shift from r²SCAN in VASP, lined up by the atoms' potentials in each slab's middle, and followed to the interface along any field there.", "check_against_measurements": {"summary": "The valence offsets were compared with published measurements on 103 pairs, whatever face was measured, and the conduction offsets on 40, many of them derived from measured gaps. They were 0.91 and 0.93 eV off (root mean square). Half of the valence offsets were within 0.38 eV, but 19 missed by over 1 eV, and the worst by 3.9 eV. Sorted afterwards, those with a face that is said to be made neutral by a partly filled plane, or with a warning of a field, did no better than predicting no change, and those with a gap of over 6 eV were about 1.2 eV off. The work and the dipole are unchecked. About a fifth of the library was added after this comparison: most of its magnets, ordered alloys and semimetals, every crystal of over 24 atoms, and those with Pr, Nd or a noble gas.", "properties": {"valence offset": {"bar": "missed, with a mean error in a change of 0.92 eV, against a bar of 0.35 and 1.76 for predicting no change", "least_change_taken_as_resolved": "0.95 eV"}, "conduction offset": {"bar": "missed, with a mean error in a change of 0.70 eV, against a bar of 0.35 and 1.42 for predicting no change", "least_change_taken_as_resolved": "0.95 eV"}}}, "warnings": ["Nothing tests how far the two crystals would react in time, or whether this interface could be grown. Other faces, endings or oxygen contents can give very different values."], "substrate": {"formula": "CdS", "space_group": "P6_3mc", "lattice_lengths_A": [4.149, 4.149, 6.761], "face": "(11-20)", "cells_in_the_ending": 1, "outer_planes_before_relaxing": "Cd₂S₂, Cd₂S₂ at 2.1 Å", "on_the_relaxed_bare_face": "each element's outermost atom lies at a depth of 0.0 Å for S and 0.6 Å for Cd", "hse06_gap_eV": 2.19, "r2scan_rvv10_gap_without_spin_orbit_coupling_eV": 1.59, "spin_orbit_coupling_included": true, "bare_ionisation_energy_eV": 6.68, "bare_electron_affinity_eV": 4.48}, "film": {"formula": "GeS", "space_group": "Pnma", "lattice_lengths_A": [10.519, 3.602, 4.409], "face": "(100)", "cells_in_the_ending": 1, "outer_planes_before_relaxing": "GeS, GeS at 2.5 Å", "on_the_relaxed_bare_face": "each element's outermost atom lies at a depth of 0.0 Å for Ge and 0.3 Å for S", "note": "The lattice lengths are the unstrained crystal's, and the bare levels the strained film's.", "hse06_gap_eV": 1.69, "r2scan_rvv10_gap_without_spin_orbit_coupling_eV": 1.3, "spin_orbit_coupling_included": true, "bare_ionisation_energy_eV": 5.19, "bare_electron_affinity_eV": 3.51}, "fit": "6 cells of GeS(100) on 2 of CdS(11-20), with [010] along [1-100], in 97.2 Å² and 192 atoms; the film is strained by +2.2% and −0.2% in the plane and −0.2% along its normal", "values": {"valence_offset_eV": 1.08, "conduction_offset_eV": 0.58, "work_of_separation_J_per_m2": 0.29, "shortest_distance_across_A": 2.88, "interface_dipole_eV": -0.4, "alignment": "staggered (type II), with the lower conduction edge in CdS and the higher valence edge in GeS"}, "standard_errors": {}, "definitions": {"valence_offset_eV": "The film's valence edge less the substrate's.", "conduction_offset_eV": "The film's conduction edge less the substrate's.", "work_of_separation_J_per_m2": "The energy to part the interface into two relaxed slabs, with the film still strained.", "shortest_distance_across_A": "The shortest distance between an atom of the substrate and one of the film.", "interface_dipole_eV": "How far joining raises the film's levels against the substrate's, from where a common vacuum level puts them."}, "search": ["the learned potential PET-MAD, with D3's dispersion, relaxed 32 placings, and has a work of separation of 0.29 J/m² for this one", "CdS ends, before relaxing and in one cell of its face, in Cd₂S₂, Cd₂S₂ at 2.1 Å", "GeS ends, before relaxing and in one cell of its face, in GeS, GeS at 2.5 Å"], "other_endings": [], "bonding": "shortest distance across 2.88 Å (Ge–Cd, the film's atom first); contacts within 1.17 times their covalent radii and 0.7 Å of both atoms' shortest: Ge–Cd 1.0 per nm² at 2.88 Å", "structure": {"cell_A": [[0.0, 7.187, 0.0], [-13.522, 0.0, 0.0], [0.0, 0.0, 57.6]], "symbols": "Cd Cd S S Cd Cd S S Cd Cd S S Cd Cd S S Cd Cd S S Cd Cd S S Cd Cd S S Cd Cd S S Cd Cd S S Cd Cd S S Cd Cd S S Cd Cd S S Cd Cd S S Cd Cd S S Cd Cd S S Cd Cd S S Cd Cd S S Cd Cd S S Ge S S Ge Ge S S Ge Ge S S Ge Ge S S Ge Ge S S Ge Ge S S Ge Ge S S Ge Ge S S Ge Ge S S Ge Ge S S Ge Ge S S Ge Ge S S Ge Ge S S Ge Ge S S Ge Ge S S Ge Ge S S Ge Ge S S Ge Ge S S Ge Ge S S Ge Ge S S Ge Ge S S Ge Ge S S Ge Ge S S Ge Ge S S Ge Ge S S Ge Ge S S Ge Ge S S Ge Ge S S Ge Ge S S Ge Ge S S Ge", "substrate_atoms": 72, "positions_from_the_learned_potential_A": [[-7.09, 4.38, 7.75], [-3.71, 2.8, 7.75], [-2.64, 4.92, 7.14], [-6.02, 2.27, 7.13], [-6.77, 1.17, 9.25], [-3.39, 6.02, 9.26], [-2.57, 1.24, 9.35], [-5.96, 5.95, 9.35], [-6.78, 4.77, 11.45], [-3.4, 2.42, 11.45], [-2.57, 4.81, 11.38], [-5.95, 2.37, 11.37], [-6.76, 1.2, 13.47], [-3.38, 5.99, 13.47], [-2.54, 1.2, 13.47], [-5.92, 5.99, 13.47], [-6.76, 4.79, 15.55], [-3.38, 2.4, 15.55], [-2.54, 4.79, 15.55], [-5.92, 2.4, 15.55], [-6.76, 1.2, 17.62], [-3.38, 5.99, 17.62], [-2.54, 1.2, 17.62], [-5.92, 5.99, 17.62], [-6.74, 4.81, 19.72], [-3.4, 2.39, 19.67], [-2.57, 4.79, 19.71], [-5.94, 2.39, 19.71], [-6.72, 1.21, 21.81], [-3.45, 5.99, 21.78], [-2.6, 1.2, 21.78], [-6.0, 5.95, 21.88], [-6.95, 4.63, 23.87], [-3.48, 2.67, 23.62], [-2.53, 4.92, 23.86], [-5.91, 2.34, 23.91], [-0.33, 4.38, 7.75], [-10.47, 2.8, 7.75], [-9.4, 4.92, 7.14], [-12.78, 2.27, 7.13], [-0.01, 1.17, 9.25], [-10.15, 6.02, 9.26], [-9.33, 1.24, 9.35], [-12.72, 5.95, 9.35], [-0.02, 4.77, 11.45], [-10.16, 2.42, 11.45], [-9.33, 4.81, 11.38], [-12.71, 2.37, 11.37], [-13.52, 1.2, 13.47], [-10.14, 5.99, 13.47], [-9.3, 1.2, 13.47], [-12.68, 5.99, 13.47], [-13.52, 4.79, 15.55], [-10.14, 2.4, 15.55], [-9.3, 4.79, 15.55], [-12.68, 2.4, 15.55], [-13.52, 1.2, 17.62], [-10.14, 5.99, 17.62], [-9.3, 1.2, 17.62], [-12.68, 5.99, 17.62], [-0.03, 4.76, 19.62], [-10.13, 2.42, 19.66], [-9.29, 4.81, 19.69], [-12.68, 2.39, 19.69], [-0.05, 1.13, 21.71], [-10.08, 6.03, 21.77], [-9.28, 1.25, 21.76], [-12.65, 5.96, 21.67], [-0.21, 4.41, 23.27], [-10.45, 2.73, 23.38], [-9.42, 4.91, 23.9], [-12.81, 2.22, 23.82], [-4.08, 3.57, 50.47], [-2.48, 1.78, 50.15], [-4.71, 3.58, 48.14], [-6.32, 1.78, 47.83], [-2.91, 3.57, 45.14], [-4.51, 1.78, 44.84], [-6.77, 3.56, 42.79], [-5.16, 1.76, 42.49], [-3.98, 3.6, 39.89], [-2.38, 1.8, 39.59], [-4.64, 3.6, 37.54], [-6.24, 1.8, 37.24], [-2.91, 3.57, 34.65], [-4.51, 1.78, 34.35], [-6.77, 3.56, 32.3], [-5.16, 1.76, 32.0], [-4.03, 3.56, 29.32], [-2.44, 1.77, 28.88], [-4.65, 3.57, 26.96], [-6.38, 1.77, 26.68], [-13.09, 3.57, 50.47], [-11.49, 1.78, 50.15], [-0.21, 3.58, 48.14], [-1.81, 1.78, 47.83], [-11.93, 3.57, 45.14], [-0.0, 1.78, 44.84], [-2.26, 3.56, 42.79], [-0.65, 1.76, 42.49], [-13.0, 3.6, 39.89], [-11.4, 1.8, 39.59], [-0.13, 3.6, 37.54], [-1.73, 1.8, 37.24], [-11.93, 3.57, 34.65], [-0.0, 1.78, 34.35], [-2.26, 3.56, 32.3], [-0.65, 1.76, 32.0], [-13.03, 3.6, 29.27], [-11.41, 1.78, 28.96], [-0.2, 3.63, 26.94], [-1.69, 1.81, 26.54], [-8.59, 3.57, 50.47], [-6.98, 1.78, 50.15], [-9.22, 3.58, 48.14], [-10.82, 1.78, 47.83], [-7.42, 3.57, 45.14], [-9.02, 1.78, 44.84], [-11.27, 3.56, 42.79], [-9.66, 1.76, 42.49], [-8.49, 3.6, 39.89], [-6.89, 1.8, 39.59], [-9.15, 3.6, 37.54], [-10.75, 1.8, 37.24], [-7.42, 3.57, 34.65], [-9.02, 1.78, 34.35], [-11.27, 3.56, 32.3], [-9.66, 1.76, 32.0], [-8.5, 3.56, 29.32], [-6.93, 1.75, 29.15], [-9.11, 3.54, 27.0], [-10.72, 1.76, 26.67], [-4.08, 7.17, 50.47], [-2.48, 5.37, 50.15], [-4.71, 7.17, 48.14], [-6.32, 5.37, 47.83], [-2.91, 7.16, 45.14], [-4.51, 5.37, 44.84], [-6.77, 7.15, 42.79], [-5.16, 5.36, 42.49], [-3.98, 0.0, 39.89], [-2.38, 5.39, 39.59], [-4.64, 0.01, 37.54], [-6.24, 5.4, 37.24], [-2.91, 7.16, 34.65], [-4.51, 5.37, 34.35], [-6.77, 7.15, 32.3], [-5.16, 5.36, 32.0], [-4.05, 0.0, 29.27], [-2.44, 5.38, 29.18], [-4.66, 7.14, 26.88], [-6.15, 5.34, 26.6], [-13.09, 7.17, 50.47], [-11.49, 5.37, 50.15], [-0.21, 7.17, 48.14], [-1.81, 5.37, 47.83], [-11.93, 7.16, 45.14], [-0.0, 5.37, 44.84], [-2.26, 7.15, 42.79], [-0.65, 5.36, 42.49], [-13.0, 0.0, 39.89], [-11.4, 5.39, 39.59], [-0.13, 0.01, 37.54], [-1.73, 5.4, 37.24], [-11.93, 7.16, 34.65], [-0.0, 5.37, 34.35], [-2.26, 7.15, 32.3], [-0.65, 5.36, 32.0], [-13.05, 7.18, 29.23], [-11.46, 5.38, 28.99], [-0.17, 0.0, 26.88], [-1.91, 5.41, 26.78], [-8.59, 7.17, 50.47], [-6.98, 5.37, 50.15], [-9.22, 7.17, 48.14], [-10.82, 5.37, 47.83], [-7.42, 7.16, 45.14], [-9.02, 5.37, 44.84], [-11.27, 7.15, 42.79], [-9.66, 5.36, 42.49], [-8.49, 0.0, 39.89], [-6.89, 5.39, 39.59], [-9.15, 0.01, 37.54], [-10.75, 5.4, 37.24], [-7.42, 7.16, 34.65], [-9.02, 5.37, 34.35], [-11.27, 7.15, 32.3], [-9.66, 5.36, 32.0], [-8.51, 7.14, 29.28], [-6.89, 5.36, 28.87], [-9.11, 7.16, 26.93], [-10.71, 5.34, 26.57]], "relaxed_positions_A": [[-7.09, 4.38, 7.75], [-3.71, 2.8, 7.75], [-2.64, 4.92, 7.14], [-6.02, 2.27, 7.13], [-6.77, 1.17, 9.25], [-3.39, 6.02, 9.26], [-2.57, 1.24, 9.35], [-5.96, 5.95, 9.35], [-6.78, 4.77, 11.45], [-3.4, 2.42, 11.45], [-2.57, 4.81, 11.38], [-5.95, 2.37, 11.37], [-6.76, 1.2, 13.47], [-3.38, 5.99, 13.47], [-2.54, 1.2, 13.47], [-5.92, 5.99, 13.47], [-6.76, 4.79, 15.55], [-3.38, 2.4, 15.55], [-2.54, 4.79, 15.55], [-5.92, 2.4, 15.55], [-6.76, 1.2, 17.62], [-3.38, 5.99, 17.62], [-2.54, 1.2, 17.62], [-5.92, 5.99, 17.62], [-6.74, 4.81, 19.73], [-3.4, 2.4, 19.69], [-2.57, 4.8, 19.7], [-5.94, 2.39, 19.7], [-6.72, 1.21, 21.82], [-3.46, 5.99, 21.78], [-2.59, 1.19, 21.77], [-6.0, 5.96, 21.88], [-6.93, 4.65, 23.92], [-3.46, 2.65, 23.65], [-2.54, 4.93, 23.86], [-5.9, 2.35, 23.89], [-0.33, 4.38, 7.75], [-10.47, 2.8, 7.75], [-9.4, 4.92, 7.14], [-12.78, 2.27, 7.13], [-0.01, 1.17, 9.25], [-10.15, 6.02, 9.26], [-9.33, 1.24, 9.35], [-12.72, 5.95, 9.35], [-0.02, 4.77, 11.45], [-10.16, 2.42, 11.45], [-9.33, 4.81, 11.38], [-12.71, 2.37, 11.37], [-13.52, 1.2, 13.47], [-10.14, 5.99, 13.47], [-9.3, 1.2, 13.47], [-12.68, 5.99, 13.47], [-13.52, 4.79, 15.55], [-10.14, 2.4, 15.55], [-9.3, 4.79, 15.55], [-12.68, 2.4, 15.55], [-13.52, 1.2, 17.62], [-10.14, 5.99, 17.62], [-9.3, 1.2, 17.62], [-12.68, 5.99, 17.62], [-0.03, 4.76, 19.64], [-10.13, 2.41, 19.67], [-9.29, 4.81, 19.68], [-12.68, 2.38, 19.68], [-0.05, 1.13, 21.72], [-10.08, 6.03, 21.77], [-9.28, 1.25, 21.76], [-12.64, 5.96, 21.68], [-0.21, 4.43, 23.31], [-10.45, 2.72, 23.42], [-9.41, 4.9, 23.9], [-12.82, 2.22, 23.83], [-4.14, 3.59, 50.42], [-2.53, 1.79, 50.11], [-4.77, 3.59, 48.1], [-6.37, 1.8, 47.79], [-2.97, 3.58, 45.1], [-4.56, 1.79, 44.8], [-6.82, 3.58, 42.75], [-5.21, 1.78, 42.45], [-4.04, 3.61, 39.85], [-2.44, 1.81, 39.55], [-4.69, 3.61, 37.5], [-6.3, 1.82, 37.2], [-2.97, 3.58, 34.6], [-4.56, 1.79, 34.31], [-6.82, 3.58, 32.25], [-5.21, 1.78, 31.96], [-4.02, 3.55, 29.32], [-2.44, 1.77, 28.87], [-4.66, 3.54, 26.95], [-6.36, 1.76, 26.68], [-13.15, 3.59, 50.42], [-11.55, 1.79, 50.11], [-0.26, 3.59, 48.1], [-1.87, 1.8, 47.79], [-11.98, 3.58, 45.1], [-0.06, 1.79, 44.8], [-2.32, 3.58, 42.75], [-0.71, 1.78, 42.45], [-13.05, 3.61, 39.85], [-11.45, 1.81, 39.55], [-0.19, 3.61, 37.5], [-1.79, 1.82, 37.2], [-11.98, 3.58, 34.6], [-0.06, 1.79, 34.31], [-2.32, 3.58, 32.25], [-0.71, 1.78, 31.96], [-13.03, 3.6, 29.28], [-11.42, 1.78, 28.97], [-0.21, 3.64, 26.93], [-1.7, 1.81, 26.54], [-8.64, 3.59, 50.42], [-7.04, 1.79, 50.11], [-9.28, 3.59, 48.1], [-10.88, 1.8, 47.79], [-7.47, 3.58, 45.1], [-9.07, 1.79, 44.8], [-11.33, 3.58, 42.75], [-9.72, 1.78, 42.45], [-8.55, 3.61, 39.85], [-6.95, 1.81, 39.55], [-9.2, 3.61, 37.5], [-10.81, 1.82, 37.2], [-7.47, 3.58, 34.6], [-9.07, 1.79, 34.31], [-11.33, 3.58, 32.25], [-9.72, 1.78, 31.96], [-8.49, 3.57, 29.33], [-6.92, 1.76, 29.13], [-9.12, 3.54, 26.99], [-10.72, 1.76, 26.67], [-4.14, 7.18, 50.42], [-2.53, 5.39, 50.11], [-4.77, 7.18, 48.1], [-6.37, 5.39, 47.79], [-2.97, 7.18, 45.1], [-4.56, 5.38, 44.8], [-6.82, 7.17, 42.75], [-5.21, 5.37, 42.45], [-4.04, 0.02, 39.85], [-2.44, 5.4, 39.55], [-4.69, 0.02, 37.5], [-6.3, 5.41, 37.2], [-2.97, 7.18, 34.6], [-4.56, 5.38, 34.31], [-6.82, 7.17, 32.25], [-5.21, 5.37, 31.96], [-4.05, 0.0, 29.26], [-2.44, 5.38, 29.16], [-4.67, 7.15, 26.86], [-6.13, 5.34, 26.6], [-13.15, 7.18, 50.42], [-11.55, 5.39, 50.11], [-0.26, 7.18, 48.1], [-1.87, 5.39, 47.79], [-11.98, 7.18, 45.1], [-0.06, 5.38, 44.8], [-2.32, 7.17, 42.75], [-0.71, 5.37, 42.45], [-13.05, 0.02, 39.85], [-11.45, 5.4, 39.55], [-0.19, 0.02, 37.5], [-1.79, 5.41, 37.2], [-11.98, 7.18, 34.6], [-0.06, 5.38, 34.31], [-2.32, 7.17, 32.25], [-0.71, 5.37, 31.96], [-13.04, 7.18, 29.24], [-11.45, 5.38, 28.98], [-0.18, -0.0, 26.88], [-1.89, 5.42, 26.79], [-8.64, 7.18, 50.42], [-7.04, 5.39, 50.11], [-9.28, 7.18, 48.1], [-10.88, 5.39, 47.79], [-7.47, 7.18, 45.1], [-9.07, 5.38, 44.8], [-11.33, 7.17, 42.75], [-9.72, 5.37, 42.45], [-8.55, 0.02, 39.85], [-6.95, 5.4, 39.55], [-9.2, 0.02, 37.5], [-10.81, 5.41, 37.2], [-7.47, 7.18, 34.6], [-9.07, 5.38, 34.31], [-11.33, 7.17, 32.25], [-9.72, 5.37, 31.96], [-8.51, 7.14, 29.27], [-6.89, 5.36, 28.86], [-9.13, 7.15, 26.91], [-10.72, 5.34, 26.58]], "largest_force_eV_per_A": 0.065}, "run_times": ["structure search with the learned potential PET-MAD and D3 (192 atoms): 405 s on 16 vCPUs (AMD EPYC).", "r²SCAN+rVV10 potentials and edges of a bulk crystal in our DFT code, 2 runs (4 to 8 atoms): 5 to 6 s each on 16 vCPUs (Intel Xeon).", "HSE06 band edges of a bulk crystal in our DFT code, 2 runs (4 to 8 atoms): 6 to 23 s each on 16 vCPUs (AMD EPYC, Intel Xeon).", "r²SCAN+rVV10 relaxation of a slab in our DFT code, 3 runs (72 to 192 atoms): 74 to 291 s each on 16 vCPUs (AMD EPYC, Intel Xeon).", "r²SCAN+rVV10 single point of a slab in our DFT code, 3 runs (72 to 192 atoms): 90 to 313 s each on 16 vCPUs (AMD EPYC)."]}